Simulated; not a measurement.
{"subject": "Segregation of Ir to the Σ17 (530)[001] symmetric tilt boundary of Mo (bcc)", "series": ["Guests at the Σ17 (530)[001] symmetric tilt boundary of Mo (bcc), in which the guest changes", "Ir at the grain boundaries of Mo (bcc), in which the boundary changes", "Ir at the Σ17 (530)[001] symmetric tilt boundary of bcc metals, in which the host changes"], "method": "Plane-wave PAW r²SCAN, at a cutoff of 570 eV, with no spin–orbit coupling, zero-point energy or entropy. The periodic cell has 144 sites and one guest for every 0.87 nm² of the boundary, 9.5 Å from its images. Its size is fixed, and its second boundary, whose atoms are held, is 13.2 Å away. The learned potential PET-MAD proposed forms at the boundary from 22 starts. r²SCAN relaxed 6 of those forms, mostly the likeliest to be lowest. The perfect crystal, in a cell of 128 sites, was searched likewise. The starts had the guest both on sites and in holes, and an atom that it replaces goes to the perfect crystal. A guest beside a vacancy wasn't tried, and a large one may lie lower there. Relaxations ran to 0.015 eV/Å, looser than the program's default, on 4 k-points with a Gaussian smearing of 0.25 eV. Each energy is a single point on 25 k-points, at a smearing of 0.15 eV, with a search for lower electronic states, extrapolated to no smearing. In those the program solves a few k-points and interpolates to the rest, which isn't its default, and the search's trials take a coarser mesh. The other cells' meshes are about as dense. The other methods are such single points on r²SCAN's lowest structures, scaled to their own volume of Mo: PBEsol (330 eV, lengths × 0.9932) and RPBE (330 eV, lengths × 1.008). Neighbours are an element's atoms up to 1.25 times as far as its nearest. A segregation energy is a form's energy less that of the guest's lowest form in the perfect crystal, so a negative one means that the boundary binds it. Whether the guest would dissolve or precipitate isn't tested.", "known_errors": "In our tests on 14 cases in metals, twice the area moved the lowest segregation energy by 0.04 eV on average (6% of the mean size, and at most 0.20 eV), and the change in the work of separation by 0.05 eV on average (5% of the mean size, and at most 0.39 eV). Harder searches on other potentials found a form over 0.05 eV lower, in the bulk or at the boundary, in none of 40 random cases, and on the faces in 1 of 40.", "lab_check": "This sort missed its lab check, of segregation energies in metals. Differences between guests' enthalpies in one metal were off by 0.43 eV, or 139% of their measured size. The median of three of our higher-energy boundaries stood for a polycrystal. Ours is the lowest site's energy at 0 K, while a measurement is made hot, and averages over many sites.", "clean_boundary": {"method": "r²SCAN", "crystal": "bcc", "sigma": 17, "disorientation_deg": 28.07, "energy_J_m2": 2.053, "excess_volume_A": 0.22, "work_of_separation_J_m2": 4.55, "roomiest_hole_radius_A": 2.0, "roomiest_hole_radius_in_the_bulk_A": 1.76, "repeat_in_coincidence_cells": 1, "found_by": "A search of 2,924 trials on interatomic potentials, ranked by the learned PET-MAD, varied the grains' slide, the boundary's number of atoms and its repeat, at the crystal's composition. r²SCAN relaxed the lowest candidates, and this is the lowest of those that ended soundly, or the simplest that ties with it."}, "in_the_perfect_crystal": [{"form": "in place of Mo", "r²SCAN": {"site_without_the_guest": {"neighbours": "14 Mo at a mean 2.91 Å", "Voronoi_volume_A3": 15.6}, "guest_to_neighbours_A": {"Mo": [2.76, 2.76, 2.76, 2.76, 2.76, 2.76, 2.76, 2.76, 3.11, 3.11, 3.11, 3.11, 3.11, 3.11]}, "guest_Voronoi_volume_A3": 15.9, "largest_move_of_the_host_A": 0.04, "guest_Bader_charge_e": -1.39}}], "at_the_boundary": [{"form": "in place of Mo, 0.5 Å from the plane", "such_places_per_nm2": 6.91, "r²SCAN": {"site_without_the_guest": {"neighbours": "8 Mo at a mean 2.73 Å", "Voronoi_volume_A3": 15.9}, "guest_to_neighbours_A": {"Mo": [2.5, 2.51, 2.68, 2.68, 2.82, 2.84, 2.94, 2.99, 3.01, 3.07, 3.07]}, "guest_Voronoi_volume_A3": 16.0, "largest_move_of_the_host_A": 0.26, "guest_Bader_charge_e": -1.39, "segregation_energy_eV": -1.35}}, {"form": "in place of Mo, 1.6 Å from the plane (the tightest site)", "such_places_per_nm2": 6.91, "r²SCAN": {"site_without_the_guest": {"neighbours": "8 Mo at a mean 2.71 Å", "Voronoi_volume_A3": 15.4}, "guest_to_neighbours_A": {"Mo": [2.48, 2.55, 2.63, 2.71, 2.74, 2.78, 2.94, 2.94, 3.0]}, "guest_Voronoi_volume_A3": 15.7, "largest_move_of_the_host_A": 0.27, "guest_Bader_charge_e": -1.39, "segregation_energy_eV": -0.88}}, {"form": "in place of Mo, 1.9 Å from the plane", "such_places_per_nm2": 6.91, "r²SCAN": {"site_without_the_guest": {"neighbours": "14 Mo at a mean 2.96 Å", "Voronoi_volume_A3": 16.7}, "guest_to_neighbours_A": {"Mo": [2.68, 2.69, 2.79, 2.81, 2.83, 2.83, 2.86, 2.88, 3.05, 3.18, 3.18, 3.2, 3.26, 3.34]}, "guest_Voronoi_volume_A3": 16.9, "largest_move_of_the_host_A": 0.17, "guest_Bader_charge_e": -1.28, "segregation_energy_eV": -0.71}}, {"form": "in place of Mo, 0.7 Å from the plane (the roomiest site)", "such_places_per_nm2": 6.91, "r²SCAN": {"site_without_the_guest": {"neighbours": "13 Mo at a mean 2.99 Å", "Voronoi_volume_A3": 17.6}, "guest_off_that_site_A": 0.37, "guest_to_neighbours_A": {"Mo": [2.69, 2.7, 2.72, 2.75, 2.77, 2.8, 2.91, 2.93, 2.95, 3.16, 3.22, 3.31]}, "guest_Voronoi_volume_A3": 17.1, "largest_move_of_the_host_A": 0.17, "guest_Bader_charge_e": -1.26, "segregation_energy_eV": -0.67}}, {"form": "in place of Mo, 3.0 Å from the plane", "such_places_per_nm2": 6.91, "r²SCAN": {"site_without_the_guest": {"neighbours": "14 Mo at a mean 2.93 Å", "Voronoi_volume_A3": 16.2}, "guest_to_neighbours_A": {"Mo": [2.69, 2.75, 2.78, 2.82, 2.82, 2.83, 2.92, 2.93, 2.96, 3.09, 3.14, 3.16, 3.2, 3.23]}, "guest_Voronoi_volume_A3": 16.8, "largest_move_of_the_host_A": 0.33, "guest_Bader_charge_e": -1.31, "segregation_energy_eV": -0.57}}, {"form": "in place of Mo, 2.6 Å from the plane", "such_places_per_nm2": 6.91, "r²SCAN": {"site_without_the_guest": {"neighbours": "12 Mo at a mean 2.85 Å", "Voronoi_volume_A3": 15.5}, "guest_to_neighbours_A": {"Mo": [2.51, 2.57, 2.65, 2.66, 2.69, 2.75, 2.91, 2.97, 2.99, 3.1, 3.13]}, "guest_Voronoi_volume_A3": 15.5, "largest_move_of_the_host_A": 0.47, "guest_Bader_charge_e": -1.41, "segregation_energy_eV": -0.49}}], "lowest_form": {"segregation_energy_eV": {"r²SCAN": -1.35, "PBEsol": -1.24, "RPBE": -1.25}, "agreement": "The methods agree on the sign. In r²SCAN, PBEsol and RPBE the boundary binds the guest. They span 0.11 eV, or 8% of the largest."}, "cohesion": {"method": "The cell is parted at the weakest cut that was found for the clean boundary (others may be as weak) by 13 Å of vacuum, with a dipole correction, and relaxed. The change in the work of separation is the guest's energy on the faces less that in its lowest form at the boundary (Rice and Wang's measure), so a positive one strengthens it and a negative one embrittles it. This is ideal brittle parting, with no plasticity, and it matters only as far as the guest gathers there. r²SCAN relaxed 3 of the potential's forms on the faces.", "lab_check": "This sort passed its lab check, of the sign of a guest's effect on cohesion in metals. Most of those measurements are loose, and the size of the change is unchecked.", "with_the_guest_in_its_lowest_form_on_or_just_under_either_face": {"form": "in place of Mo, in the outermost plane of a face", "r²SCAN": {"site_without_the_guest": {"neighbours": "7 Mo at a mean 2.79 Å"}, "guest_to_neighbours_A": {"Mo": [2.58, 2.58, 2.61, 2.61, 2.79, 3.09, 3.1, 3.15]}, "largest_move_of_the_host_A": 0.08, "guest_Bader_charge_e": -1.15, "change_in_work_function_eV": 0.09, "segregation_energy_eV": -1.12}, "change_in_work_of_separation_eV_per_guest": {"r²SCAN": 0.23, "PBEsol": 0.19, "RPBE": 0.12}, "at_this_coverage": {"r²SCAN": {"J_m2": 0.04, "percent_of_the_clean_work": 0.9}}, "agreement": "The methods agree on the sign. In r²SCAN, PBEsol and RPBE it raises the work of separation of the boundary. They span 0.11 eV, or 48% of the largest."}, "with_the_guest_left_where_that_cut_finds_it": "the same form"}, "structure": {"about": "The lowest form at the boundary, relaxed in r²SCAN, in Å, from the guest outwards. The boundary is normal to z.", "cell": [[9.452, 0.0, 0.0], [4.726, 9.186, 0.0], [0.0, 0.0, 26.369]], "atoms": "Ir 0.00 0.00 0.00; Mo -1.32 0.40 2.09; Mo 1.31 0.56 -2.06; Mo -1.65 -2.11 -0.15; Mo 1.61 -2.14 0.11; Mo -1.85 0.53 -2.06; Mo 1.85 0.38 2.12; Mo 0.58 2.57 1.30; Mo -0.30 -1.63 -2.49; Mo -0.50 2.66 -1.33; Mo 0.30 -1.77 2.49; Mo 3.07 0.08 0.00; Mo -3.17 0.12 0.01; Mo -2.58 2.61 1.33; Mo 2.65 2.70 -1.38; Mo 2.84 -1.63 -2.50; Mo -2.84 -1.77 2.49; Mo 0.36 0.93 4.16; Mo -0.35 1.10 -4.15; Mo -0.56 -4.33 -1.07; Mo -3.46 -1.64 -2.50; Mo 0.61 -4.42 1.07; Mo 3.46 -1.78 2.50; Mo 3.74 2.58 1.29; Mo -1.14 3.07 3.61; Mo 4.46 0.54 -2.04; Mo -4.47 0.37 2.10; Mo 1.22 -1.07 -4.69; Mo 1.17 3.23 -3.62; Mo 1.17 -3.75 -3.10; Mo -1.20 -1.25 4.70; Mo -2.78 0.94 4.17; Mo 2.01 3.06 3.60; Mo -1.13 -3.92 3.12; Mo 2.80 1.10 -4.17; Mo -1.94 -1.07 -4.69; Mo -4.76 -2.09 -0.05; Mo -2.54 -4.43 1.08; Mo -1.97 3.22 -3.61; Mo 1.95 -1.25 4.71; Mo -1.99 -3.75 -3.10; Mo 2.02 -3.91 3.12; Mo 3.52 0.94 4.18; Mo -3.51 1.10 -4.16; Mo -3.70 -4.35 -1.06; Mo -0.37 -3.22 -5.24; Mo 0.40 -3.40 5.24; Mo 4.33 3.23 -3.62; Mo -4.35 -1.25 4.71; Mo 5.80 2.69 -1.36; Mo -4.28 -3.92 3.12; Mo -1.19 1.45 6.33; Mo 1.21 1.65 -6.33; Mo 2.77 -3.22 -5.24; Mo 1.96 1.45 6.33; Mo -1.94 1.65 -6.32; Mo 0.40 3.61 5.78; Mo -2.75 -3.41 5.24; Mo -0.37 -0.51 -6.85; Mo 0.39 -0.71 6.85; Mo -0.38 3.81 -5.76; Mo 5.16 3.07 3.61; Mo -5.09 -1.07 -4.69; Mo -5.13 -3.76 -3.10; Mo -3.53 -3.22 -5.25; Mo -5.69 -4.43 1.07; Mo -2.75 3.62 5.78; Mo 2.78 -0.51 -6.85; Mo -2.76 -0.71 6.85; Mo 2.77 3.81 -5.77; Mo 3.55 3.61 5.78; Mo -3.52 -0.51 -6.85; Mo 3.54 -0.71 6.86; Mo 4.36 1.65 -6.32; Mo 1.19 -2.66 -7.41; Mo -1.17 -2.87 7.41; Mo -1.96 -2.66 -7.40; Mo -6.84 -4.36 -1.08; Mo 1.98 -2.87 7.41; Mo 5.12 1.45 6.33; Mo -5.90 -3.40 5.25; Mo 0.39 1.98 8.49; Mo -0.36 2.22 -8.46; Mo -1.18 4.14 7.94; Mo -4.33 -2.87 7.41; Mo 1.22 0.03 -9.00; Mo 5.92 3.81 -5.77; Mo -1.18 -0.18 9.03; Mo 1.19 4.36 -7.94; Mo -2.76 1.98 8.49; Mo 1.98 4.14 7.94; Mo 2.80 2.22 -8.46; Mo -1.93 0.03 -9.00; Mo 1.97 -0.18 9.03; Mo -1.96 4.36 -7.94; Mo -5.11 -2.66 -7.40; Mo 3.54 1.99 8.49; Mo -3.51 2.23 -8.46; Mo -0.44 -2.09 -9.60; Mo 0.43 -2.33 9.55; Mo 4.37 0.03 -9.00; Mo -4.33 -0.18 9.03; Mo 4.35 4.37 -7.94; Mo 2.71 -2.09 -9.60; Mo -2.72 -2.33 9.55; Mo 5.13 4.14 7.94; Mo -3.59 -2.09 -9.60; Mo 1.12 -4.28 -10.06; Mo -1.24 2.53 10.69; Mo -0.24 0.62 -11.04; Mo -1.14 -4.53 10.08; Mo -2.03 -4.28 -10.06; Mo 1.30 2.76 -10.70; Mo 1.91 2.53 10.69; Mo 0.33 0.33 11.14; Mo -1.85 2.76 -10.70; Mo 2.01 -4.53 10.08; Mo 2.92 0.62 -11.04; Mo -5.88 -2.33 9.55; Mo -2.82 0.33 11.14; Mo -3.39 0.62 -11.04; Mo 3.48 0.33 11.14; Mo -4.29 -4.53 10.08; Mo 4.45 2.76 -10.70; Mo -1.07 -1.83 11.78; Mo 5.07 2.53 10.69; Mo -5.18 -4.28 -10.06; Mo 2.09 -1.83 11.78; Mo 0.88 -1.61 -11.99; Mo -2.27 -1.61 -11.99; Mo -4.22 -1.83 11.78; Mo -0.64 -3.82 -12.12; Mo 0.55 -3.97 12.12; Mo 2.51 -3.82 -12.12; Mo -2.60 -3.97 12.12; Mo -5.42 -1.61 -11.99; Mo -3.79 -3.82 -12.12; Mo -1.43 0.78 -13.17; Mo 1.72 0.78 -13.17; Mo 0.10 2.98 13.08; Mo -3.05 2.98 13.08; Mo 3.25 2.98 13.08; Mo -5.75 -3.97 12.12; Mo 4.87 0.78 -13.17"}, "run_times": ["relaxations with the learned potential PET-MAD, which propose the guest's sites, 3 runs (128 to 144 atoms): 80 to 157 s each on 16 vCPUs (AMD EPYC, Intel Xeon).", "r²SCAN relaxation, 4 runs (128 to 129 atoms): 215 to 886 s each on 8 vCPUs (AMD EPYC, AMD EPYC 9755, Intel Xeon).", "r²SCAN single point, with a search for lower electronic states, in the DFT code, 3 runs (128 to 144 atoms): 343 to 2,265 s each on 16 vCPUs (AMD EPYC, Intel Xeon).", "PBEsol stresses of the perfect crystal, for its lattice, in the DFT code (1 atoms): 5 s on 16 vCPUs (AMD EPYC).", "PBEsol single point, with a search for lower electronic states, in the DFT code (128 atoms): 254 s on 16 vCPUs (Intel Xeon).", "PBEsol single point, with a search for lower electronic states, in the DFT code, 5 runs (128 to 144 atoms): 22 to 38 s each on one H100.", "RPBE stresses of the perfect crystal, for its lattice, in the DFT code (1 atoms): 4 s on 16 vCPUs (AMD EPYC).", "RPBE single point, with a search for lower electronic states, in the DFT code (128 atoms): 354 s on 16 vCPUs (Intel Xeon).", "RPBE single point, with a search for lower electronic states, in the DFT code, 5 runs (128 to 144 atoms): 15 to 36 s each on one H100.", "r²SCAN relaxation, 9 runs (144 atoms): 283 to 2,095 s each on 16 vCPUs (AMD EPYC, Intel Xeon).", "r²SCAN relaxation, 5 runs (144 to 145 atoms): 17 to 23 s each on one H100.", "r²SCAN single point, with a search for lower electronic states, in the DFT code, 9 runs (144 to 145 atoms): 69 to 121 s each on one H100.", "r²SCAN single point, with a search for lower electronic states, in the DFT code, in which at least one calculation stopped for want of memory: 222 s on 16 vCPUs (Intel Xeon)."]}